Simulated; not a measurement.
{"series": "Thermal ALD on ε-TaN(10-11) with (CH3)2NNH2", "what_changes": "the metal's precursor", "about": "These values are gathered from the members' own records, and the series may have further members that aren't given here. A pair of members is compared in the methods that have both. The methods disagree on it if two put it in opposite orders, each by more than any stated margin, and it's otherwise too close to tell if one is within that margin. Signs are counted likewise. A percentage is null where the mean size is within the margin. Agreement between methods doesn't show that they're right.", "quantities": [{"quantity": "the lowest temperature at which the precursor by itself goes on depositing its metal, or a carbide, nitride, oxide or phosphide of it, in K", "methods_and_checks": ["Our own mean-field simulations of thermal ALD on one face of the film, every 25 °C from 50 to 650 °C, with rate constants from plane-wave DFT: rev-vdW-DF2's structures and vibrations, and each functional's single points. Doses are 10 Pa of the precursor for 2 s and 100 Pa of each co-reactant for 10 s. optB88-vdW is close kin to rev-vdW-DF2, and RPBE has no dispersion, which can give a molecule a false barrier to landing. The model has only the film's own surface and buries free carbon only where a quantity says so, so it can miss the decomposition that ends a real window. It assumes that by-products never return, so that an uphill cycle can run, that a dose of Si or B limits itself, and that just one layer of a compound film can react in a cycle, and mixes freely. It also assumes that H and a co-reactant's own species don't crowd the precursor's, though in DFT's layers they do. Many windows rest on that, so a note gives rev-vdW-DF2's value with shared crowding where it differs. Each cycle has its own list of steps, whose choice can change a carbon-bearing precursor's growth hundreds of times, and decide whether there is any. A full layer can jam, since a step's products need their whole size in it, which can give a false lack of growth. Growth can be very sensitive to those sizes: making one residue 7% smaller cut one cycle's a hundredfold, and giving fragments that differ only in H their own sizes, in place of one, moved some onsets by over 200 K, in several functionals alike. Growth counts as the film's where it's near its composition, the precursor doesn't go on depositing with its residues, and no one foreign solid stays favoured, with over one atom a nm² of its foreign elements on the face, through all the doses (in unlimited growth, the precursor's) of the last cycle, or of most of the last ones where they swing. One usually is after some dose, so a real film may be impure. Growth doesn't count as self-limited where a longer dose of the precursor, or of a co-reactant with Al or Zn, was found to raise the deposit steeply, to several layers. All four functionals put every checked deposition from a halide, a carbonyl or RuO4 too far uphill, by about half of its enthalpy's mean size, so a lack of growth, or etching, may be false even where they agree. This model missed our pass mark against published processes (70% of each outcome right, and temperatures within 50 K, better than guessing their median and 75% in order). So did an earlier version, whose cases guided its changes. It ran at its own doses, on flat faces, and is fitted to no case, but wasn't built blind to any. Growth counted, self-limited or not, at any temperature that the paper tried, unless one foreign solid stayed favoured. The figures are rev-vdW-DF2's. Its new cases are too few for a pass. Of 6 processes that grew the metal, it grew it in 3, but all of those are just old cases with one more dose. In 6 that grew an oxide or a nitride, it grew no metal, but nothing else either. For 7 precursors, its temperatures of decomposition were a mean 219 K from the published ones (42% of the absolute temperature; +162 K with its sign), or 120 K (23%; +40 K) if their carbon can become graphite, against 85 K for guessing their median. Many of the published ones are only upper bounds, and one is disputed. On the old cases, which are no test of the changes, it grew the metal in 19 of the 24 that did (RPBE in 4, and rev-vdW-DF2 in 2 if every adsorbate crowds every other), and wrongly in 3 of the 11 that didn't. It was off by 78 K (16%; +58 K) in 18 lowest reported temperatures of growth, against 47 K for guessing, and by 267 K (50%; +255 K) in 8 of decomposition, or 126 K (24%; +37 K) with graphite, against 86 K. Temperatures outside 50 to 650 °C count as those ends, and without graphite 9 of the 15 precursors didn't decompose below 650 °C. Most of the processes that grew the metal burn the ligands of Ru, Rh or Ir, and none confirms the model's growth from a chloride, or of a silicide or an aluminide. The model also missed our pass mark on published processes for Co, Cu, Ni, Pt, W and four nitrides, with no silicide or aluminide among them. They were listed beforehand, but the model was then changed after runs on closely related cycles, and a few weren't calculated. In rev-vdW-DF2 it grew the metal in 13 of 15 that did (7 if every adsorbate crowds every other, and 4 in RPBE), though two of those were only a Cu precursor's own decomposition. The count stayed at 13 until more of nitrogen's steps were added, which made it 14, but that came after these results had been seen, so the gain is no test. It grew the metal in just 2 of 12 more that had been set aside as poorer tests. It grew a conducting nitride in 2 of 10 that did, and only from 450 °C. Of 28 that gave an oxide, another nitride or nothing, it wrongly grew the conductor in 11 (4 with that crowding), and nothing in 14. With O₂ or O₃ as the only co-reactant, all 12 processes of Co, Cu, Ni and W really gave oxides, but it gave the metal in 7. It was off by a mean 122 K (23% of the absolute temperature; +89 K with its sign) in 11 lowest reported temperatures of growth, most of all on the nitrides, against 79 K for guessing their median. In 11 temperatures of decomposition, many only bounds and none on Cu or Ni, it was off by 264 K (51%; +264 K), or 135 K (26%; +84 K) with graphite, against 66 K. Those figures count as 650 °C the 2 that didn't grow below that, and the 7 that didn't decompose (1 with graphite)."], "members": [{"member": "Ta((CH3)3CN)(N(CH3)2)3", "note": "No temperature can be given in rev-vdW-DF2, r²SCAN+rVV10, optB88-vdW and RPBE. On a nitride the model has only some of the states through which a real cycle may run, and the metal has to lose its halogens and organic ligands before it joins the film. That can decide the outcome, so a lack of growth may be false. The precursor's carbon has no sink in the model's main runs, so any that stays shuts the face, and limits the growth by assumption. A lack of deposition by the precursor alone, or a window's upper end, is therefore no sign that it's stable. In the other limit, if its carbon can also become graphite with no barrier, which may be too easy, the precursor alone first goes on depositing at 275 °C in rev-vdW-DF2. Only bare C atoms and chains become graphite, so any other fragments can jam the face, and delay that by over 100 K."}, {"member": "Ta(CH3)3Cl2", "note": "No temperature can be given in RPBE. With shared crowding, 623 K. On a nitride the model has only some of the states through which a real cycle may run, and the metal has to lose its halogens and organic ligands before it joins the film. That can decide the outcome, so a lack of growth may be false. Any metal from the precursor by itself grows at this compound face's rates, though it would soon cover the face, so such growth may be false. The precursor's carbon has no sink in the model's main runs, so any that stays shuts the face, and limits the growth by assumption. A lack of deposition by the precursor alone, or a window's upper end, is therefore no sign that it's stable. In the other limit, if its carbon can also become graphite with no barrier, which may be too easy, the precursor alone first goes on depositing at 300 °C in rev-vdW-DF2. Only bare C atoms and chains become graphite, so any other fragments can jam the face, and delay that by over 100 K.", "rev-vdW-DF2": 598.0, "r²SCAN+rVV10": 648.0, "optB88-vdW": 598.0}, {"member": "Ta(CH3O)5", "note": "With shared crowding, 648 K. On a nitride the model has only some of the states through which a real cycle may run, and the metal has to lose its halogens and organic ligands before it joins the film. That can decide the outcome, so a lack of growth may be false. Any metal from the precursor by itself grows at this compound face's rates, though it would soon cover the face, so such growth may be false. The precursor's carbon has no sink in the model's main runs, so any that stays shuts the face, and limits the growth by assumption. A lack of deposition by the precursor alone, or a window's upper end, is therefore no sign that it's stable. In the other limit, if its carbon can also become graphite with no barrier, which may be too easy, the precursor alone first goes on depositing at 250 °C in rev-vdW-DF2. Only bare C atoms and chains become graphite, so any other fragments can jam the face, and delay that by over 100 K.", "rev-vdW-DF2": 523.0, "r²SCAN+rVV10": 548.0, "optB88-vdW": 523.0, "RPBE": 523.0}, {"member": "Ta(N(CH3)2)5", "note": "No temperature can be given in rev-vdW-DF2, r²SCAN+rVV10, optB88-vdW and RPBE. On a nitride the model has only some of the states through which a real cycle may run, and the metal has to lose its halogens and organic ligands before it joins the film. That can decide the outcome, so a lack of growth may be false. The precursor's carbon has no sink in the model's main runs, so any that stays shuts the face, and limits the growth by assumption. A lack of deposition by the precursor alone, or a window's upper end, is therefore no sign that it's stable. In the other limit, if its carbon can also become graphite with no barrier, which may be too easy, the precursor alone first goes on depositing at 525 °C in rev-vdW-DF2. Only bare C atoms and chains become graphite, so any other fragments can jam the face, and delay that by over 100 K."}, {"member": "TaBr5", "note": "None up to 923 K in rev-vdW-DF2, r²SCAN+rVV10, optB88-vdW and RPBE. On a nitride the model has only some of the states through which a real cycle may run, and the metal has to lose its halogens and organic ligands before it joins the film. That can decide the outcome, so a lack of growth may be false."}, {"member": "TaCl5", "note": "None up to 923 K in rev-vdW-DF2, r²SCAN+rVV10, optB88-vdW and RPBE. On a nitride the model has only some of the states through which a real cycle may run, and the metal has to lose its halogens and organic ligands before it joins the film. That can decide the outcome, so a lack of growth may be false."}, {"member": "TaCp(CO)4", "note": "No temperature can be given in rev-vdW-DF2, r²SCAN+rVV10, optB88-vdW and RPBE. On a nitride the model has only some of the states through which a real cycle may run, and the metal has to lose its halogens and organic ligands before it joins the film. That can decide the outcome, so a lack of growth may be false. As the precursor lands, a ligand already lets go of much of its hold on the metal, so its binding includes that, and its first barriers aren't those of the whole molecule. Whether a search finds such a form is partly chance, and can make similar precursors' binding differ by over 2 eV. The precursor's carbon has no sink in the model's main runs, so any that stays shuts the face, and limits the growth by assumption. A lack of deposition by the precursor alone, or a window's upper end, is therefore no sign that it's stable. In the other limit, if its carbon can also become graphite with no barrier, which may be too easy, the precursor alone first goes on depositing at 600 °C in rev-vdW-DF2. Only bare C atoms and chains become graphite, so any other fragments can jam the face, and delay that by over 100 K."}, {"member": "TaF5", "note": "None up to 923 K in rev-vdW-DF2, r²SCAN+rVV10, optB88-vdW and RPBE. On a nitride the model has only some of the states through which a real cycle may run, and the metal has to lose its halogens and organic ligands before it joins the film. That can decide the outcome, so a lack of growth may be false."}, {"member": "TaH3Cp2", "note": "No temperature can be given in rev-vdW-DF2, r²SCAN+rVV10, optB88-vdW and RPBE. On a nitride the model has only some of the states through which a real cycle may run, and the metal has to lose its halogens and organic ligands before it joins the film. That can decide the outcome, so a lack of growth may be false. As the precursor lands, a ligand already lets go of much of its hold on the metal, so its binding includes that, and its first barriers aren't those of the whole molecule. Whether a search finds such a form is partly chance, and can make similar precursors' binding differ by over 2 eV. The precursor's carbon has no sink in the model's main runs, so any that stays shuts the face, and limits the growth by assumption. A lack of deposition by the precursor alone, or a window's upper end, is therefore no sign that it's stable. In the other limit, if its carbon can also become graphite with no barrier, which may be too easy, the precursor alone first goes on depositing at 650 °C in rev-vdW-DF2. Only bare C atoms and chains become graphite, so any other fragments can jam the face, and delay that by over 100 K."}, {"member": "TaI5", "note": "None up to 923 K in rev-vdW-DF2, r²SCAN+rVV10, optB88-vdW and RPBE. On a nitride the model has only some of the states through which a real cycle may run, and the metal has to lose its halogens and organic ligands before it joins the film. That can decide the outcome, so a lack of growth may be false. TaI4 leaves as fast as its vapour pressure in the model allows at 150 °C in rev-vdW-DF2; 200 to 225 °C in optB88-vdW. That rate is an upper bound, and the pressure can be several powers of ten off, so any etching, onset or end of growth there is unsure. In rev-vdW-DF2 TaI5's dose is over 10,000 times its vapour pressure at 50 °C, so it would probably just condense there. The model doesn't let it, so any growth there may be false."}], "agreement": {"margin": 25.0, "all methods but RPBE": {"on_each_member's_sign": {"agree": 2, "disagree": 0}, "on_each_pair's_order": {"agree": 1, "disagree": 0}}, "all methods": {"on_each_member's_sign": {"agree": 2, "disagree": 0}, "on_each_pair's_order": {"agree": 1, "disagree": 0}}, "r²SCAN+rVV10 against rev-vdW-DF2": {"on_each_member's_sign": {"agree": 2, "disagree": 0}, "on_each_pair's_order": {"agree": 1, "disagree": 0}, "mean_difference": 37.5, "mean_absolute_difference_as_percent_of_the_mean_size": 6.7, "mean_absolute_difference_in_changes_between_members_as_percent_of_their_mean_size": 33.3}, "optB88-vdW against rev-vdW-DF2": {"on_each_member's_sign": {"agree": 2, "disagree": 0}, "on_each_pair's_order": {"agree": 1, "disagree": 0}, "mean_difference": 0.0, "mean_absolute_difference_as_percent_of_the_mean_size": 0.0, "mean_absolute_difference_in_changes_between_members_as_percent_of_their_mean_size": 0.0}}}, {"quantity": "the lowest temperature at which one dose of the precursor by itself leaves a C atom a nm² in broken ligands, in K", "methods_and_checks": ["Our own mean-field simulations of thermal ALD on one face of the film, every 25 °C from 50 to 650 °C, with rate constants from plane-wave DFT: rev-vdW-DF2's structures and vibrations, and each functional's single points. Doses are 10 Pa of the precursor for 2 s and 100 Pa of each co-reactant for 10 s. optB88-vdW is close kin to rev-vdW-DF2, and RPBE has no dispersion, which can give a molecule a false barrier to landing. The model has only the film's own surface and buries free carbon only where a quantity says so, so it can miss the decomposition that ends a real window. It assumes that by-products never return, so that an uphill cycle can run, that a dose of Si or B limits itself, and that just one layer of a compound film can react in a cycle, and mixes freely. It also assumes that H and a co-reactant's own species don't crowd the precursor's, though in DFT's layers they do. Many windows rest on that, so a note gives rev-vdW-DF2's value with shared crowding where it differs. Each cycle has its own list of steps, whose choice can change a carbon-bearing precursor's growth hundreds of times, and decide whether there is any. A full layer can jam, since a step's products need their whole size in it, which can give a false lack of growth. Growth can be very sensitive to those sizes: making one residue 7% smaller cut one cycle's a hundredfold, and giving fragments that differ only in H their own sizes, in place of one, moved some onsets by over 200 K, in several functionals alike. Growth counts as the film's where it's near its composition, the precursor doesn't go on depositing with its residues, and no one foreign solid stays favoured, with over one atom a nm² of its foreign elements on the face, through all the doses (in unlimited growth, the precursor's) of the last cycle, or of most of the last ones where they swing. One usually is after some dose, so a real film may be impure. Growth doesn't count as self-limited where a longer dose of the precursor, or of a co-reactant with Al or Zn, was found to raise the deposit steeply, to several layers. All four functionals put every checked deposition from a halide, a carbonyl or RuO4 too far uphill, by about half of its enthalpy's mean size, so a lack of growth, or etching, may be false even where they agree. This model missed our pass mark against published processes (70% of each outcome right, and temperatures within 50 K, better than guessing their median and 75% in order). So did an earlier version, whose cases guided its changes. It ran at its own doses, on flat faces, and is fitted to no case, but wasn't built blind to any. Growth counted, self-limited or not, at any temperature that the paper tried, unless one foreign solid stayed favoured. The figures are rev-vdW-DF2's. Its new cases are too few for a pass. Of 6 processes that grew the metal, it grew it in 3, but all of those are just old cases with one more dose. In 6 that grew an oxide or a nitride, it grew no metal, but nothing else either. For 7 precursors, its temperatures of decomposition were a mean 219 K from the published ones (42% of the absolute temperature; +162 K with its sign), or 120 K (23%; +40 K) if their carbon can become graphite, against 85 K for guessing their median. Many of the published ones are only upper bounds, and one is disputed. On the old cases, which are no test of the changes, it grew the metal in 19 of the 24 that did (RPBE in 4, and rev-vdW-DF2 in 2 if every adsorbate crowds every other), and wrongly in 3 of the 11 that didn't. It was off by 78 K (16%; +58 K) in 18 lowest reported temperatures of growth, against 47 K for guessing, and by 267 K (50%; +255 K) in 8 of decomposition, or 126 K (24%; +37 K) with graphite, against 86 K. Temperatures outside 50 to 650 °C count as those ends, and without graphite 9 of the 15 precursors didn't decompose below 650 °C. Most of the processes that grew the metal burn the ligands of Ru, Rh or Ir, and none confirms the model's growth from a chloride, or of a silicide or an aluminide. The model also missed our pass mark on published processes for Co, Cu, Ni, Pt, W and four nitrides, with no silicide or aluminide among them. They were listed beforehand, but the model was then changed after runs on closely related cycles, and a few weren't calculated. In rev-vdW-DF2 it grew the metal in 13 of 15 that did (7 if every adsorbate crowds every other, and 4 in RPBE), though two of those were only a Cu precursor's own decomposition. The count stayed at 13 until more of nitrogen's steps were added, which made it 14, but that came after these results had been seen, so the gain is no test. It grew the metal in just 2 of 12 more that had been set aside as poorer tests. It grew a conducting nitride in 2 of 10 that did, and only from 450 °C. Of 28 that gave an oxide, another nitride or nothing, it wrongly grew the conductor in 11 (4 with that crowding), and nothing in 14. With O₂ or O₃ as the only co-reactant, all 12 processes of Co, Cu, Ni and W really gave oxides, but it gave the metal in 7. It was off by a mean 122 K (23% of the absolute temperature; +89 K with its sign) in 11 lowest reported temperatures of growth, most of all on the nitrides, against 79 K for guessing their median. In 11 temperatures of decomposition, many only bounds and none on Cu or Ni, it was off by 264 K (51%; +264 K), or 135 K (26%; +84 K) with graphite, against 66 K. Those figures count as 650 °C the 2 that didn't grow below that, and the 7 that didn't decompose (1 with graphite)."], "members": [{"member": "Ta((CH3)3CN)(N(CH3)2)3", "note": "Perhaps lower in rev-vdW-DF2, r²SCAN+rVV10 and optB88-vdW. On a nitride the model has only some of the states through which a real cycle may run, and the metal has to lose its halogens and organic ligands before it joins the film. That can decide the outcome, so a lack of growth may be false. The precursor's carbon has no sink in the model's main runs, so any that stays shuts the face, and limits the growth by assumption. A lack of deposition by the precursor alone, or a window's upper end, is therefore no sign that it's stable. In the other limit, if its carbon can also become graphite with no barrier, which may be too easy, the precursor alone first goes on depositing at 275 °C in rev-vdW-DF2. Only bare C atoms and chains become graphite, so any other fragments can jam the face, and delay that by over 100 K.", "rev-vdW-DF2": 323.0, "r²SCAN+rVV10": 323.0, "optB88-vdW": 323.0, "RPBE": 348.0}, {"member": "Ta(CH3)3Cl2", "note": "Perhaps lower in rev-vdW-DF2, r²SCAN+rVV10, optB88-vdW and RPBE. On a nitride the model has only some of the states through which a real cycle may run, and the metal has to lose its halogens and organic ligands before it joins the film. That can decide the outcome, so a lack of growth may be false. Any metal from the precursor by itself grows at this compound face's rates, though it would soon cover the face, so such growth may be false. The precursor's carbon has no sink in the model's main runs, so any that stays shuts the face, and limits the growth by assumption. A lack of deposition by the precursor alone, or a window's upper end, is therefore no sign that it's stable. In the other limit, if its carbon can also become graphite with no barrier, which may be too easy, the precursor alone first goes on depositing at 300 °C in rev-vdW-DF2. Only bare C atoms and chains become graphite, so any other fragments can jam the face, and delay that by over 100 K.", "rev-vdW-DF2": 323.0, "r²SCAN+rVV10": 323.0, "optB88-vdW": 323.0, "RPBE": 323.0}, {"member": "Ta(CH3O)5", "note": "With shared crowding, 548 K. On a nitride the model has only some of the states through which a real cycle may run, and the metal has to lose its halogens and organic ligands before it joins the film. That can decide the outcome, so a lack of growth may be false. Any metal from the precursor by itself grows at this compound face's rates, though it would soon cover the face, so such growth may be false. The precursor's carbon has no sink in the model's main runs, so any that stays shuts the face, and limits the growth by assumption. A lack of deposition by the precursor alone, or a window's upper end, is therefore no sign that it's stable. In the other limit, if its carbon can also become graphite with no barrier, which may be too easy, the precursor alone first goes on depositing at 250 °C in rev-vdW-DF2. Only bare C atoms and chains become graphite, so any other fragments can jam the face, and delay that by over 100 K.", "rev-vdW-DF2": 423.0, "r²SCAN+rVV10": 423.0, "optB88-vdW": 423.0, "RPBE": 423.0}, {"member": "Ta(N(CH3)2)5", "note": "None up to 923 K in RPBE. Perhaps lower in rev-vdW-DF2, r²SCAN+rVV10 and optB88-vdW. On a nitride the model has only some of the states through which a real cycle may run, and the metal has to lose its halogens and organic ligands before it joins the film. That can decide the outcome, so a lack of growth may be false. The precursor's carbon has no sink in the model's main runs, so any that stays shuts the face, and limits the growth by assumption. A lack of deposition by the precursor alone, or a window's upper end, is therefore no sign that it's stable. In the other limit, if its carbon can also become graphite with no barrier, which may be too easy, the precursor alone first goes on depositing at 525 °C in rev-vdW-DF2. Only bare C atoms and chains become graphite, so any other fragments can jam the face, and delay that by over 100 K.", "rev-vdW-DF2": 323.0, "r²SCAN+rVV10": 323.0, "optB88-vdW": 323.0}, {"member": "TaCp(CO)4", "note": "With shared crowding, 448 K. On a nitride the model has only some of the states through which a real cycle may run, and the metal has to lose its halogens and organic ligands before it joins the film. That can decide the outcome, so a lack of growth may be false. As the precursor lands, a ligand already lets go of much of its hold on the metal, so its binding includes that, and its first barriers aren't those of the whole molecule. Whether a search finds such a form is partly chance, and can make similar precursors' binding differ by over 2 eV. The precursor's carbon has no sink in the model's main runs, so any that stays shuts the face, and limits the growth by assumption. A lack of deposition by the precursor alone, or a window's upper end, is therefore no sign that it's stable. In the other limit, if its carbon can also become graphite with no barrier, which may be too easy, the precursor alone first goes on depositing at 600 °C in rev-vdW-DF2. Only bare C atoms and chains become graphite, so any other fragments can jam the face, and delay that by over 100 K.", "rev-vdW-DF2": 423.0, "r²SCAN+rVV10": 423.0, "optB88-vdW": 423.0, "RPBE": 473.0}, {"member": "TaH3Cp2", "note": "Perhaps lower in rev-vdW-DF2, r²SCAN+rVV10, optB88-vdW and RPBE. On a nitride the model has only some of the states through which a real cycle may run, and the metal has to lose its halogens and organic ligands before it joins the film. That can decide the outcome, so a lack of growth may be false. As the precursor lands, a ligand already lets go of much of its hold on the metal, so its binding includes that, and its first barriers aren't those of the whole molecule. Whether a search finds such a form is partly chance, and can make similar precursors' binding differ by over 2 eV. The precursor's carbon has no sink in the model's main runs, so any that stays shuts the face, and limits the growth by assumption. A lack of deposition by the precursor alone, or a window's upper end, is therefore no sign that it's stable. In the other limit, if its carbon can also become graphite with no barrier, which may be too easy, the precursor alone first goes on depositing at 650 °C in rev-vdW-DF2. Only bare C atoms and chains become graphite, so any other fragments can jam the face, and delay that by over 100 K.", "rev-vdW-DF2": 323.0, "r²SCAN+rVV10": 323.0, "optB88-vdW": 323.0, "RPBE": 323.0}], "agreement": {"margin": 25.0, "all methods but RPBE": {"on_each_member's_sign": {"agree": 6, "disagree": 0}, "on_each_pair's_order": {"agree": 8, "disagree": 0, "too_close_to_tell": 7}}, "all methods": {"on_each_member's_sign": {"agree": 6, "disagree": 0}, "on_each_pair's_order": {"agree": 8, "disagree": 0, "too_close_to_tell": 7}}, "r²SCAN+rVV10 against rev-vdW-DF2": {"on_each_member's_sign": {"agree": 6, "disagree": 0}, "on_each_pair's_order": {"agree": 8, "disagree": 0, "too_close_to_tell": 7}, "mean_difference": 0.0, "mean_absolute_difference_as_percent_of_the_mean_size": 0.0, "mean_absolute_difference_in_changes_between_members_as_percent_of_their_mean_size": 0.0}, "optB88-vdW against rev-vdW-DF2": {"on_each_member's_sign": {"agree": 6, "disagree": 0}, "on_each_pair's_order": {"agree": 8, "disagree": 0, "too_close_to_tell": 7}, "mean_difference": 0.0, "mean_absolute_difference_as_percent_of_the_mean_size": 0.0, "mean_absolute_difference_in_changes_between_members_as_percent_of_their_mean_size": 0.0}, "RPBE against rev-vdW-DF2": {"on_each_member's_sign": {"agree": 5, "disagree": 0}, "on_each_pair's_order": {"agree": 6, "disagree": 0, "too_close_to_tell": 4}, "mean_difference": 15.0, "mean_absolute_difference_as_percent_of_the_mean_size": 4.1, "mean_absolute_difference_in_changes_between_members_as_percent_of_their_mean_size": 41.7}}}, {"quantity": "the lowest temperature at which the precursor by itself goes on depositing if its carbon can also become graphite with no barrier, in K", "methods_and_checks": ["Our own mean-field simulations of thermal ALD on one face of the film, every 25 °C from 50 to 650 °C, with rate constants from plane-wave DFT: rev-vdW-DF2's structures and vibrations, and each functional's single points. Doses are 10 Pa of the precursor for 2 s and 100 Pa of each co-reactant for 10 s. optB88-vdW is close kin to rev-vdW-DF2, and RPBE has no dispersion, which can give a molecule a false barrier to landing. The model has only the film's own surface and buries free carbon only where a quantity says so, so it can miss the decomposition that ends a real window. It assumes that by-products never return, so that an uphill cycle can run, that a dose of Si or B limits itself, and that just one layer of a compound film can react in a cycle, and mixes freely. It also assumes that H and a co-reactant's own species don't crowd the precursor's, though in DFT's layers they do. Many windows rest on that, so a note gives rev-vdW-DF2's value with shared crowding where it differs. Each cycle has its own list of steps, whose choice can change a carbon-bearing precursor's growth hundreds of times, and decide whether there is any. A full layer can jam, since a step's products need their whole size in it, which can give a false lack of growth. Growth can be very sensitive to those sizes: making one residue 7% smaller cut one cycle's a hundredfold, and giving fragments that differ only in H their own sizes, in place of one, moved some onsets by over 200 K, in several functionals alike. Growth counts as the film's where it's near its composition, the precursor doesn't go on depositing with its residues, and no one foreign solid stays favoured, with over one atom a nm² of its foreign elements on the face, through all the doses (in unlimited growth, the precursor's) of the last cycle, or of most of the last ones where they swing. One usually is after some dose, so a real film may be impure. Growth doesn't count as self-limited where a longer dose of the precursor, or of a co-reactant with Al or Zn, was found to raise the deposit steeply, to several layers. All four functionals put every checked deposition from a halide, a carbonyl or RuO4 too far uphill, by about half of its enthalpy's mean size, so a lack of growth, or etching, may be false even where they agree. This model missed our pass mark against published processes (70% of each outcome right, and temperatures within 50 K, better than guessing their median and 75% in order). So did an earlier version, whose cases guided its changes. It ran at its own doses, on flat faces, and is fitted to no case, but wasn't built blind to any. Growth counted, self-limited or not, at any temperature that the paper tried, unless one foreign solid stayed favoured. The figures are rev-vdW-DF2's. Its new cases are too few for a pass. Of 6 processes that grew the metal, it grew it in 3, but all of those are just old cases with one more dose. In 6 that grew an oxide or a nitride, it grew no metal, but nothing else either. For 7 precursors, its temperatures of decomposition were a mean 219 K from the published ones (42% of the absolute temperature; +162 K with its sign), or 120 K (23%; +40 K) if their carbon can become graphite, against 85 K for guessing their median. Many of the published ones are only upper bounds, and one is disputed. On the old cases, which are no test of the changes, it grew the metal in 19 of the 24 that did (RPBE in 4, and rev-vdW-DF2 in 2 if every adsorbate crowds every other), and wrongly in 3 of the 11 that didn't. It was off by 78 K (16%; +58 K) in 18 lowest reported temperatures of growth, against 47 K for guessing, and by 267 K (50%; +255 K) in 8 of decomposition, or 126 K (24%; +37 K) with graphite, against 86 K. Temperatures outside 50 to 650 °C count as those ends, and without graphite 9 of the 15 precursors didn't decompose below 650 °C. Most of the processes that grew the metal burn the ligands of Ru, Rh or Ir, and none confirms the model's growth from a chloride, or of a silicide or an aluminide. The model also missed our pass mark on published processes for Co, Cu, Ni, Pt, W and four nitrides, with no silicide or aluminide among them. They were listed beforehand, but the model was then changed after runs on closely related cycles, and a few weren't calculated. In rev-vdW-DF2 it grew the metal in 13 of 15 that did (7 if every adsorbate crowds every other, and 4 in RPBE), though two of those were only a Cu precursor's own decomposition. The count stayed at 13 until more of nitrogen's steps were added, which made it 14, but that came after these results had been seen, so the gain is no test. It grew the metal in just 2 of 12 more that had been set aside as poorer tests. It grew a conducting nitride in 2 of 10 that did, and only from 450 °C. Of 28 that gave an oxide, another nitride or nothing, it wrongly grew the conductor in 11 (4 with that crowding), and nothing in 14. With O₂ or O₃ as the only co-reactant, all 12 processes of Co, Cu, Ni and W really gave oxides, but it gave the metal in 7. It was off by a mean 122 K (23% of the absolute temperature; +89 K with its sign) in 11 lowest reported temperatures of growth, most of all on the nitrides, against 79 K for guessing their median. In 11 temperatures of decomposition, many only bounds and none on Cu or Ni, it was off by 264 K (51%; +264 K), or 135 K (26%; +84 K) with graphite, against 66 K. Those figures count as 650 °C the 2 that didn't grow below that, and the 7 that didn't decompose (1 with graphite)."], "members": [{"member": "Ta((CH3)3CN)(N(CH3)2)3", "note": "On a nitride the model has only some of the states through which a real cycle may run, and the metal has to lose its halogens and organic ligands before it joins the film. That can decide the outcome, so a lack of growth may be false. The precursor's carbon has no sink in the model's main runs, so any that stays shuts the face, and limits the growth by assumption. A lack of deposition by the precursor alone, or a window's upper end, is therefore no sign that it's stable. In the other limit, if its carbon can also become graphite with no barrier, which may be too easy, the precursor alone first goes on depositing at 275 °C in rev-vdW-DF2. Only bare C atoms and chains become graphite, so any other fragments can jam the face, and delay that by over 100 K.", "rev-vdW-DF2": 548.0, "r²SCAN+rVV10": 598.0, "optB88-vdW": 523.0, "RPBE": 848.0}, {"member": "Ta(CH3)3Cl2", "note": "On a nitride the model has only some of the states through which a real cycle may run, and the metal has to lose its halogens and organic ligands before it joins the film. That can decide the outcome, so a lack of growth may be false. Any metal from the precursor by itself grows at this compound face's rates, though it would soon cover the face, so such growth may be false. The precursor's carbon has no sink in the model's main runs, so any that stays shuts the face, and limits the growth by assumption. A lack of deposition by the precursor alone, or a window's upper end, is therefore no sign that it's stable. In the other limit, if its carbon can also become graphite with no barrier, which may be too easy, the precursor alone first goes on depositing at 300 °C in rev-vdW-DF2. Only bare C atoms and chains become graphite, so any other fragments can jam the face, and delay that by over 100 K.", "rev-vdW-DF2": 573.0, "r²SCAN+rVV10": 623.0, "optB88-vdW": 548.0, "RPBE": 723.0}, {"member": "Ta(CH3O)5", "note": "With shared crowding, 573 K. On a nitride the model has only some of the states through which a real cycle may run, and the metal has to lose its halogens and organic ligands before it joins the film. That can decide the outcome, so a lack of growth may be false. Any metal from the precursor by itself grows at this compound face's rates, though it would soon cover the face, so such growth may be false. The precursor's carbon has no sink in the model's main runs, so any that stays shuts the face, and limits the growth by assumption. A lack of deposition by the precursor alone, or a window's upper end, is therefore no sign that it's stable. In the other limit, if its carbon can also become graphite with no barrier, which may be too easy, the precursor alone first goes on depositing at 250 °C in rev-vdW-DF2. Only bare C atoms and chains become graphite, so any other fragments can jam the face, and delay that by over 100 K.", "rev-vdW-DF2": 523.0, "r²SCAN+rVV10": 548.0, "optB88-vdW": 523.0, "RPBE": 523.0}, {"member": "Ta(N(CH3)2)5", "note": "No temperature can be given in RPBE. With shared crowding, 848 K. On a nitride the model has only some of the states through which a real cycle may run, and the metal has to lose its halogens and organic ligands before it joins the film. That can decide the outcome, so a lack of growth may be false. The precursor's carbon has no sink in the model's main runs, so any that stays shuts the face, and limits the growth by assumption. A lack of deposition by the precursor alone, or a window's upper end, is therefore no sign that it's stable. In the other limit, if its carbon can also become graphite with no barrier, which may be too easy, the precursor alone first goes on depositing at 525 °C in rev-vdW-DF2. Only bare C atoms and chains become graphite, so any other fragments can jam the face, and delay that by over 100 K.", "rev-vdW-DF2": 798.0, "r²SCAN+rVV10": 823.0, "optB88-vdW": 773.0}, {"member": "TaCp(CO)4", "note": "No temperature can be given in r²SCAN+rVV10. On a nitride the model has only some of the states through which a real cycle may run, and the metal has to lose its halogens and organic ligands before it joins the film. That can decide the outcome, so a lack of growth may be false. As the precursor lands, a ligand already lets go of much of its hold on the metal, so its binding includes that, and its first barriers aren't those of the whole molecule. Whether a search finds such a form is partly chance, and can make similar precursors' binding differ by over 2 eV. The precursor's carbon has no sink in the model's main runs, so any that stays shuts the face, and limits the growth by assumption. A lack of deposition by the precursor alone, or a window's upper end, is therefore no sign that it's stable. In the other limit, if its carbon can also become graphite with no barrier, which may be too easy, the precursor alone first goes on depositing at 600 °C in rev-vdW-DF2. Only bare C atoms and chains become graphite, so any other fragments can jam the face, and delay that by over 100 K.", "rev-vdW-DF2": 873.0, "optB88-vdW": 923.0, "RPBE": 848.0}, {"member": "TaH3Cp2", "note": "No temperature can be given in r²SCAN+rVV10 and optB88-vdW. On a nitride the model has only some of the states through which a real cycle may run, and the metal has to lose its halogens and organic ligands before it joins the film. That can decide the outcome, so a lack of growth may be false. As the precursor lands, a ligand already lets go of much of its hold on the metal, so its binding includes that, and its first barriers aren't those of the whole molecule. Whether a search finds such a form is partly chance, and can make similar precursors' binding differ by over 2 eV. The precursor's carbon has no sink in the model's main runs, so any that stays shuts the face, and limits the growth by assumption. A lack of deposition by the precursor alone, or a window's upper end, is therefore no sign that it's stable. In the other limit, if its carbon can also become graphite with no barrier, which may be too easy, the precursor alone first goes on depositing at 650 °C in rev-vdW-DF2. Only bare C atoms and chains become graphite, so any other fragments can jam the face, and delay that by over 100 K.", "rev-vdW-DF2": 923.0, "RPBE": 823.0}], "agreement": {"margin": 25.0, "all methods but RPBE": {"on_each_member's_sign": {"agree": 5, "disagree": 0}, "on_each_pair's_order": {"agree": 7, "disagree": 0, "too_close_to_tell": 3}}, "all methods": {"on_each_member's_sign": {"agree": 6, "disagree": 0}, "on_each_pair's_order": {"agree": 8, "disagree": 0, "too_close_to_tell": 6}}, "optB88-vdW against rev-vdW-DF2": {"on_each_member's_sign": {"agree": 5, "disagree": 0}, "on_each_pair's_order": {"agree": 7, "disagree": 0, "too_close_to_tell": 3}, "mean_difference": -5.0, "mean_absolute_difference_as_percent_of_the_mean_size": 3.8, "mean_absolute_difference_in_changes_between_members_as_percent_of_their_mean_size": 18.4}, "r²SCAN+rVV10 against rev-vdW-DF2": {"on_each_member's_sign": {"agree": 4, "disagree": 0}, "on_each_pair's_order": {"agree": 4, "disagree": 0, "too_close_to_tell": 2}, "mean_difference": 37.5, "mean_absolute_difference_as_percent_of_the_mean_size": 6.1, "mean_absolute_difference_in_changes_between_members_as_percent_of_their_mean_size": 11.8}, "RPBE against rev-vdW-DF2": {"on_each_member's_sign": {"agree": 5, "disagree": 0}, "on_each_pair's_order": {"agree": 5, "disagree": 0, "too_close_to_tell": 5}, "mean_difference": 65.0, "mean_absolute_difference_as_percent_of_the_mean_size": 16.7, "mean_absolute_difference_in_changes_between_members_as_percent_of_their_mean_size": 86.7}}}, {"quantity": "the width of the film's window of self-limited growth up to 400 °C, in K (25 for each temperature in it)", "methods_and_checks": ["Our own mean-field simulations of thermal ALD on one face of the film, every 25 °C from 50 to 650 °C, with rate constants from plane-wave DFT: rev-vdW-DF2's structures and vibrations, and each functional's single points. Doses are 10 Pa of the precursor for 2 s and 100 Pa of each co-reactant for 10 s. optB88-vdW is close kin to rev-vdW-DF2, and RPBE has no dispersion, which can give a molecule a false barrier to landing. The model has only the film's own surface and buries free carbon only where a quantity says so, so it can miss the decomposition that ends a real window. It assumes that by-products never return, so that an uphill cycle can run, that a dose of Si or B limits itself, and that just one layer of a compound film can react in a cycle, and mixes freely. It also assumes that H and a co-reactant's own species don't crowd the precursor's, though in DFT's layers they do. Many windows rest on that, so a note gives rev-vdW-DF2's value with shared crowding where it differs. Each cycle has its own list of steps, whose choice can change a carbon-bearing precursor's growth hundreds of times, and decide whether there is any. A full layer can jam, since a step's products need their whole size in it, which can give a false lack of growth. Growth can be very sensitive to those sizes: making one residue 7% smaller cut one cycle's a hundredfold, and giving fragments that differ only in H their own sizes, in place of one, moved some onsets by over 200 K, in several functionals alike. Growth counts as the film's where it's near its composition, the precursor doesn't go on depositing with its residues, and no one foreign solid stays favoured, with over one atom a nm² of its foreign elements on the face, through all the doses (in unlimited growth, the precursor's) of the last cycle, or of most of the last ones where they swing. One usually is after some dose, so a real film may be impure. Growth doesn't count as self-limited where a longer dose of the precursor, or of a co-reactant with Al or Zn, was found to raise the deposit steeply, to several layers. All four functionals put every checked deposition from a halide, a carbonyl or RuO4 too far uphill, by about half of its enthalpy's mean size, so a lack of growth, or etching, may be false even where they agree. This model missed our pass mark against published processes (70% of each outcome right, and temperatures within 50 K, better than guessing their median and 75% in order). So did an earlier version, whose cases guided its changes. It ran at its own doses, on flat faces, and is fitted to no case, but wasn't built blind to any. Growth counted, self-limited or not, at any temperature that the paper tried, unless one foreign solid stayed favoured. The figures are rev-vdW-DF2's. Its new cases are too few for a pass. Of 6 processes that grew the metal, it grew it in 3, but all of those are just old cases with one more dose. In 6 that grew an oxide or a nitride, it grew no metal, but nothing else either. For 7 precursors, its temperatures of decomposition were a mean 219 K from the published ones (42% of the absolute temperature; +162 K with its sign), or 120 K (23%; +40 K) if their carbon can become graphite, against 85 K for guessing their median. Many of the published ones are only upper bounds, and one is disputed. On the old cases, which are no test of the changes, it grew the metal in 19 of the 24 that did (RPBE in 4, and rev-vdW-DF2 in 2 if every adsorbate crowds every other), and wrongly in 3 of the 11 that didn't. It was off by 78 K (16%; +58 K) in 18 lowest reported temperatures of growth, against 47 K for guessing, and by 267 K (50%; +255 K) in 8 of decomposition, or 126 K (24%; +37 K) with graphite, against 86 K. Temperatures outside 50 to 650 °C count as those ends, and without graphite 9 of the 15 precursors didn't decompose below 650 °C. Most of the processes that grew the metal burn the ligands of Ru, Rh or Ir, and none confirms the model's growth from a chloride, or of a silicide or an aluminide. The model also missed our pass mark on published processes for Co, Cu, Ni, Pt, W and four nitrides, with no silicide or aluminide among them. They were listed beforehand, but the model was then changed after runs on closely related cycles, and a few weren't calculated. In rev-vdW-DF2 it grew the metal in 13 of 15 that did (7 if every adsorbate crowds every other, and 4 in RPBE), though two of those were only a Cu precursor's own decomposition. The count stayed at 13 until more of nitrogen's steps were added, which made it 14, but that came after these results had been seen, so the gain is no test. It grew the metal in just 2 of 12 more that had been set aside as poorer tests. It grew a conducting nitride in 2 of 10 that did, and only from 450 °C. Of 28 that gave an oxide, another nitride or nothing, it wrongly grew the conductor in 11 (4 with that crowding), and nothing in 14. With O₂ or O₃ as the only co-reactant, all 12 processes of Co, Cu, Ni and W really gave oxides, but it gave the metal in 7. It was off by a mean 122 K (23% of the absolute temperature; +89 K with its sign) in 11 lowest reported temperatures of growth, most of all on the nitrides, against 79 K for guessing their median. In 11 temperatures of decomposition, many only bounds and none on Cu or Ni, it was off by 264 K (51%; +264 K), or 135 K (26%; +84 K) with graphite, against 66 K. Those figures count as 650 °C the 2 that didn't grow below that, and the 7 that didn't decompose (1 with graphite)."], "members": [{"member": "Ta((CH3)3CN)(N(CH3)2)3", "note": "On a nitride the model has only some of the states through which a real cycle may run, and the metal has to lose its halogens and organic ligands before it joins the film. That can decide the outcome, so a lack of growth may be false. The precursor's carbon has no sink in the model's main runs, so any that stays shuts the face, and limits the growth by assumption. A lack of deposition by the precursor alone, or a window's upper end, is therefore no sign that it's stable. In the other limit, if its carbon can also become graphite with no barrier, which may be too easy, the precursor alone first goes on depositing at 275 °C in rev-vdW-DF2. Only bare C atoms and chains become graphite, so any other fragments can jam the face, and delay that by over 100 K.", "rev-vdW-DF2": 0.0, "r²SCAN+rVV10": 0.0, "optB88-vdW": 0.0, "RPBE": 0.0}, {"member": "Ta(CH3)3Cl2", "note": "On a nitride the model has only some of the states through which a real cycle may run, and the metal has to lose its halogens and organic ligands before it joins the film. That can decide the outcome, so a lack of growth may be false. Any metal from the precursor by itself grows at this compound face's rates, though it would soon cover the face, so such growth may be false. The precursor's carbon has no sink in the model's main runs, so any that stays shuts the face, and limits the growth by assumption. A lack of deposition by the precursor alone, or a window's upper end, is therefore no sign that it's stable. In the other limit, if its carbon can also become graphite with no barrier, which may be too easy, the precursor alone first goes on depositing at 300 °C in rev-vdW-DF2. Only bare C atoms and chains become graphite, so any other fragments can jam the face, and delay that by over 100 K. Growth counts as self-limited at 450 to 475 °C in rev-vdW-DF2; 525 to 600 °C in r²SCAN+rVV10; 425 to 475 °C in optB88-vdW, though it's unlimited at a lower temperature. Only thresholds tell the two apart, so it may still rise in step with the dose. In rev-vdW-DF2 at 400 °C a dose converts or removes nearly all of the main solid in the one layer within reach, so with a deeper reach it might go on.", "rev-vdW-DF2": 0.0, "r²SCAN+rVV10": 0.0, "optB88-vdW": 0.0, "RPBE": 0.0}, {"member": "Ta(CH3O)5", "note": "On a nitride the model has only some of the states through which a real cycle may run, and the metal has to lose its halogens and organic ligands before it joins the film. That can decide the outcome, so a lack of growth may be false. Any metal from the precursor by itself grows at this compound face's rates, though it would soon cover the face, so such growth may be false. The precursor's carbon has no sink in the model's main runs, so any that stays shuts the face, and limits the growth by assumption. A lack of deposition by the precursor alone, or a window's upper end, is therefore no sign that it's stable. In the other limit, if its carbon can also become graphite with no barrier, which may be too easy, the precursor alone first goes on depositing at 250 °C in rev-vdW-DF2. Only bare C atoms and chains become graphite, so any other fragments can jam the face, and delay that by over 100 K.", "rev-vdW-DF2": 0.0, "r²SCAN+rVV10": 0.0, "optB88-vdW": 0.0, "RPBE": 0.0}, {"member": "Ta(N(CH3)2)5", "note": "On a nitride the model has only some of the states through which a real cycle may run, and the metal has to lose its halogens and organic ligands before it joins the film. That can decide the outcome, so a lack of growth may be false. The precursor's carbon has no sink in the model's main runs, so any that stays shuts the face, and limits the growth by assumption. A lack of deposition by the precursor alone, or a window's upper end, is therefore no sign that it's stable. In the other limit, if its carbon can also become graphite with no barrier, which may be too easy, the precursor alone first goes on depositing at 525 °C in rev-vdW-DF2. Only bare C atoms and chains become graphite, so any other fragments can jam the face, and delay that by over 100 K.", "rev-vdW-DF2": 0.0, "r²SCAN+rVV10": 0.0, "optB88-vdW": 0.0, "RPBE": 0.0}, {"member": "TaBr5", "note": "On a nitride the model has only some of the states through which a real cycle may run, and the metal has to lose its halogens and organic ligands before it joins the film. That can decide the outcome, so a lack of growth may be false.", "rev-vdW-DF2": 0.0, "r²SCAN+rVV10": 0.0, "optB88-vdW": 0.0, "RPBE": 0.0}, {"member": "TaCl5", "note": "On a nitride the model has only some of the states through which a real cycle may run, and the metal has to lose its halogens and organic ligands before it joins the film. That can decide the outcome, so a lack of growth may be false. Up to 400 °C the film is etched as TaCl4 in only some functionals (375 to 400 °C in RPBE), so that may be their error.", "rev-vdW-DF2": 0.0, "r²SCAN+rVV10": 0.0, "optB88-vdW": 0.0, "RPBE": 0.0}, {"member": "TaCp(CO)4", "note": "On a nitride the model has only some of the states through which a real cycle may run, and the metal has to lose its halogens and organic ligands before it joins the film. That can decide the outcome, so a lack of growth may be false. As the precursor lands, a ligand already lets go of much of its hold on the metal, so its binding includes that, and its first barriers aren't those of the whole molecule. Whether a search finds such a form is partly chance, and can make similar precursors' binding differ by over 2 eV. The precursor's carbon has no sink in the model's main runs, so any that stays shuts the face, and limits the growth by assumption. A lack of deposition by the precursor alone, or a window's upper end, is therefore no sign that it's stable. In the other limit, if its carbon can also become graphite with no barrier, which may be too easy, the precursor alone first goes on depositing at 600 °C in rev-vdW-DF2. Only bare C atoms and chains become graphite, so any other fragments can jam the face, and delay that by over 100 K.", "rev-vdW-DF2": 0.0, "r²SCAN+rVV10": 0.0, "optB88-vdW": 0.0, "RPBE": 0.0}, {"member": "TaF5", "note": "On a nitride the model has only some of the states through which a real cycle may run, and the metal has to lose its halogens and organic ligands before it joins the film. That can decide the outcome, so a lack of growth may be false.", "rev-vdW-DF2": 0.0, "r²SCAN+rVV10": 0.0, "optB88-vdW": 0.0, "RPBE": 0.0}, {"member": "TaH3Cp2", "note": "On a nitride the model has only some of the states through which a real cycle may run, and the metal has to lose its halogens and organic ligands before it joins the film. That can decide the outcome, so a lack of growth may be false. As the precursor lands, a ligand already lets go of much of its hold on the metal, so its binding includes that, and its first barriers aren't those of the whole molecule. Whether a search finds such a form is partly chance, and can make similar precursors' binding differ by over 2 eV. The precursor's carbon has no sink in the model's main runs, so any that stays shuts the face, and limits the growth by assumption. A lack of deposition by the precursor alone, or a window's upper end, is therefore no sign that it's stable. In the other limit, if its carbon can also become graphite with no barrier, which may be too easy, the precursor alone first goes on depositing at 650 °C in rev-vdW-DF2. Only bare C atoms and chains become graphite, so any other fragments can jam the face, and delay that by over 100 K.", "rev-vdW-DF2": 0.0, "r²SCAN+rVV10": 0.0, "optB88-vdW": 0.0, "RPBE": 0.0}, {"member": "TaI5", "note": "On a nitride the model has only some of the states through which a real cycle may run, and the metal has to lose its halogens and organic ligands before it joins the film. That can decide the outcome, so a lack of growth may be false. TaI4 leaves as fast as its vapour pressure in the model allows at 150 °C in rev-vdW-DF2; 200 to 225 °C in optB88-vdW. That rate is an upper bound, and the pressure can be several powers of ten off, so any etching, onset or end of growth there is unsure. In rev-vdW-DF2 TaI5's dose is over 10,000 times its vapour pressure at 50 °C, so it would probably just condense there. The model doesn't let it, so any growth there may be false. In rev-vdW-DF2 at 375 to 400 °C a dose converts or removes nearly all of the main solid in the one layer within reach, so with a deeper reach it might go on.", "rev-vdW-DF2": 0.0, "r²SCAN+rVV10": 0.0, "optB88-vdW": 0.0, "RPBE": 0.0}], "agreement": {"margin": 25.0, "all methods but RPBE": {"on_each_member's_sign": {"agree": 0, "disagree": 0, "too_close_to_tell": 10}, "on_each_pair's_order": {"agree": 0, "disagree": 0, "too_close_to_tell": 45}}, "all methods": {"on_each_member's_sign": {"agree": 0, "disagree": 0, "too_close_to_tell": 10}, "on_each_pair's_order": {"agree": 0, "disagree": 0, "too_close_to_tell": 45}}, "r²SCAN+rVV10 against rev-vdW-DF2": {"on_each_member's_sign": {"agree": 0, "disagree": 0, "too_close_to_tell": 10}, "on_each_pair's_order": {"agree": 0, "disagree": 0, "too_close_to_tell": 45}, "mean_difference": 0.0, "mean_absolute_difference_as_percent_of_the_mean_size": null, "mean_absolute_difference_in_changes_between_members_as_percent_of_their_mean_size": null}, "optB88-vdW against rev-vdW-DF2": {"on_each_member's_sign": {"agree": 0, "disagree": 0, "too_close_to_tell": 10}, "on_each_pair's_order": {"agree": 0, "disagree": 0, "too_close_to_tell": 45}, "mean_difference": 0.0, "mean_absolute_difference_as_percent_of_the_mean_size": null, "mean_absolute_difference_in_changes_between_members_as_percent_of_their_mean_size": null}, "RPBE against rev-vdW-DF2": {"on_each_member's_sign": {"agree": 0, "disagree": 0, "too_close_to_tell": 10}, "on_each_pair's_order": {"agree": 0, "disagree": 0, "too_close_to_tell": 45}, "mean_difference": 0.0, "mean_absolute_difference_as_percent_of_the_mean_size": null, "mean_absolute_difference_in_changes_between_members_as_percent_of_their_mean_size": null}}}]}